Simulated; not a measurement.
{"series": "Core-level shifts of Ta in bulk 2H-MoS₂", "what_changes": "its site, its partner and the charge", "about": "These values are gathered from the members' own records, and the series may have further members that aren't given here. A pair of members is compared in the methods that have both. The methods disagree on it if two put it in opposite orders, each by more than any stated margin, and it's otherwise too close to tell if one is within that margin. Signs are counted likewise. A percentage is null where the mean size is within the margin. Agreement between methods doesn't show that they're right.", "quantities": [{"quantity": "its Ta 4f shift, against the line of Ta_Mo(-1) in the same crystal, in eV", "methods_and_checks": ["Each is a ΔSCF shift in VASP, with a whole core hole, on r²SCAN's structure in a cell of 120 sites, and is positive for a higher binding energy. A small v is a vacancy. This method missed its lab check: r²SCAN's shifts of hosts' atoms were a mean 56% off those measured for the same bonds at surfaces, at interfaces and in films, mostly too large at charged defects and too small at neutral ones, and its shifts of guests were 89% off. That of Si–H in silicon had the wrong sign, and no metal's line was checked. In our test on one pair of gas molecules, the frozen core of this PAW file for Ta made the Ta 4f shift 16% larger than all-electron ΔSCF's in PySCF."], "members": [{"member": "Cl_S–Ta_Mo(0)", "note": "The Ta has 5 S at 2.42 to 2.43 Å and 1 Cl at 2.50 Å.", "r²SCAN": 0.68, "HSE06": 0.7, "PBEsol": 0.65}, {"member": "F_S–Ta_Mo(0)", "note": "The Ta has 1 F at 2.19 Å and 5 S at 2.41 to 2.43 Å.", "r²SCAN": 0.83, "HSE06": 0.87, "PBEsol": 0.8}, {"member": "N_S–Ta_Mo(0)", "note": "The Ta has 1 N at 2.02 Å and 5 S at 2.45 to 2.49 Å.", "r²SCAN": 0.41, "HSE06": 0.48, "PBEsol": 0.37}, {"member": "O_S–Ta_Mo(-1)", "note": "The Ta has 1 O at 2.06 Å and 5 S at 2.44 to 2.45 Å.", "r²SCAN": 0.25, "HSE06": 0.26, "PBEsol": 0.22}, {"member": "Ta_Mo–H_i(0)", "note": "The Ta has 1 H at 1.92 Å and 6 S at 2.42 to 2.47 Å.", "r²SCAN": 0.7, "HSE06": 0.71, "PBEsol": 0.67}, {"member": "Ta_Mo–v_S(-1)", "note": "The Ta has 5 S at 2.41 to 2.43 Å and 2 Mo at 3.08 Å.", "r²SCAN": 0.06, "HSE06": 0.08, "PBEsol": 0.06}], "agreement": {"margin": 0.1, "all methods": {"on_each_member's_sign": {"agree": 5, "disagree": 0, "too_close_to_tell": 1}, "on_each_pair's_order": {"agree": 14, "disagree": 0, "too_close_to_tell": 1}}, "HSE06 against r²SCAN": {"on_each_member's_sign": {"agree": 5, "disagree": 0, "too_close_to_tell": 1}, "on_each_pair's_order": {"agree": 14, "disagree": 0, "too_close_to_tell": 1}, "mean_difference": 0.0283, "mean_absolute_difference_as_percent_of_the_mean_size": 5.8, "mean_absolute_difference_in_changes_between_members_as_percent_of_their_mean_size": 7.1}, "PBEsol against r²SCAN": {"on_each_member's_sign": {"agree": 5, "disagree": 0, "too_close_to_tell": 1}, "on_each_pair's_order": {"agree": 14, "disagree": 0, "too_close_to_tell": 1}, "mean_difference": -0.0267, "mean_absolute_difference_as_percent_of_the_mean_size": 5.5, "mean_absolute_difference_in_changes_between_members_as_percent_of_their_mean_size": 3.7}}}]}